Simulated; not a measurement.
{"formula": "NaRa4Sb3O12", "space_group": "Im-3m", "property": "effective masses", "method": {"name": "r²SCAN without spin–orbit coupling or phonons, as the bare bands' conductivity masses, averaged over each edge's carriers at 300 K", "program": "The DFT code and BoltzTraP2 26.3.1", "known_error": "In our tests against HSE06 with spin–orbit coupling, r²SCAN's mean masses were 8% off for the electrons of 12 semiconductors and 13% off for the holes of nine, which were mostly too light."}, "notes": ["The distance to the next band is the least at one k-point, among the states within 0.1 eV of the edge.", "The calculated cell is nearly 4 copies of a smaller one. That folds the bands, so the next band can be the same one, brought from another wavevector.", "The remaining notes are on the crystal's structure and ground state.", "Nearly all the compounds of Ra from which the hull is built are copies of like elements' compounds, so a missing competing phase is likelier than usual.", "The gap in r²SCAN is typically 20 to 30% too narrow, by our tests."], "values": {"electron_mass_mₑ": 0.35, "electron_density_of_states_mass_mₑ": 0.34, "effective_density_of_conduction_states_at_300_K_per_cm3": 5.1e+18, "distance_to_the_next_conduction_band_eV": 3.62, "hole_mass_mₑ": 2.9, "hole_density_of_states_mass_mₑ": 10, "effective_density_of_valence_states_at_300_K_per_cm3": 8.5e+20, "distance_to_the_next_valence_band_eV": 0.0}, "structure": {"cell": {"a": 8.422}, "sites": [["Na", "2a", 0, 0, 0], ["Ra", "8c", 0.25, 0.25, 0.25], ["Sb", "6b", 0, 0.5, 0.5], ["O", "12d", 0.25, 0, 0.5], ["O", "12e", 0.2752, 0, 0]], "relaxed_in": "r²SCAN", "starting_structure": "a guess, made by putting other elements into another crystal's structure, with its cell estimated from like compounds, by learned potentials and a fit to DFT's volumes"}, "ground_state": {"method": "r²SCAN", "program": "dft", "energy_above_hull_meV_per_atom": 0, "magnetic_order": "none"}, "notes_on_the_results": {"notes": ["Three bands meet at the valence top, to within 5 meV."]}, "run_times": {"this_property": ["r²SCAN single point with band energies, 2 runs (20 atoms, 32 k-points): 20 s (bands at 11 k-points) and 27 s (bands at 16 k-points) on 4 vCPUs (Intel Xeon).", "r²SCAN single point with band energies, 4 runs (20 atoms, 32 k-points): from 31 s (bands at 84 k-points) to 58 s (bands at 320 k-points) on 16 vCPUs (Intel Xeon), summing to 3.0 min.", "BoltzTraP2, band interpolation and Boltzmann transport (20 atoms, 8 bands, 291 irreducible k-points): 8 s on 4 vCPUs (AMD EPYC).", "Together these used 51 vCPU-minutes."]}}